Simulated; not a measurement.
{"formula": "Lu2MnO2Se2", "space_group": "P-4m2", "property": "effective masses", "method": {"name": "r²SCAN without spin–orbit coupling or phonons, as the bare bands' conductivity masses, averaged over each edge's carriers at 300 K", "program": "The DFT code and BoltzTraP2 26.3.1", "known_error": "We have no test on magnets, whose masses depend strongly on the functional."}, "notes": ["A carrier's mass is the harmonic mean over directions.", "The distance to the next band is the least at one k-point, among the states within 0.1 eV of the edge.", "r²SCAN puts lutetium's filled 4f level too high, so it may form the valence top here or mix into it, where a real crystal's doesn't.", "The moments are held in their order, which a real crystal may have lost at 300 K. Another order, even of nearly the same energy, can halve or double a heavy mass.", "Values are capped at 50 mₑ. A heavier mass is only rough, and the interpolation's noise can make it far too light.", "The remaining notes are on the crystal's structure and ground state.", "r²SCAN can choose the wrong magnetic order, or give one to a crystal that really has none."], "caution": "The crystal's structure or ground state is in some doubt; see the notes after the results.", "structure": {"cell": {"a": 3.784, "c": 8.905}, "sites": [["Lu", "2g", 0, 0.5, 0.3773], ["Mn", "1a", 0, 0, 0], ["O", "1c", 0.5, 0.5, 0.5], ["O", "1d", 0, 0, 0.5], ["Se", "2g", 0, 0.5, 0.8141]], "relaxed_in": "r²SCAN", "starting_structure": "a guess, made by putting other elements into another crystal's structure, and relaxing or resizing it with learned potentials"}, "values": {"electron_mass_mₑ": 1.7, "electron_masses_by_direction_mₑ": {"in the ab plane": 1.3, "along c": 6.2}, "electron_density_of_states_mass_mₑ": 1.8, "effective_density_of_conduction_states_at_300_K_per_cm3": 6.2e+19, "distance_to_the_next_conduction_band_of_its_spin_eV": 0.1, "hole_mass_mₑ": 1.1, "hole_masses_by_direction_mₑ": {"in the ab plane": 0.74, "along c": "over 50"}, "hole_density_of_states_mass_mₑ": 2.2, "effective_density_of_valence_states_at_300_K_per_cm3": 8.5e+19, "distance_to_the_next_valence_band_of_its_spin_eV": 0.2}, "ground_state": {"method": "r²SCAN", "program": "dft", "energy_above_hull_meV_per_atom": 41, "magnetic_order": "antiferromagnetic"}, "notes_on_the_results": {"notes": ["Holes: 0.74 mₑ in the ab plane and over 150 along c, with a harmonic mean of 1.11. Their density-of-states mass, with all bands and valleys, is 2.25 mₑ. At the edge's own wavevector, the next band of its spin lies 0.27 eV lower. Among the states within 0.1 eV of the edge, that vertical distance falls to about 0.20 eV.", "The magnetic cell is twice as large as the crystal's primitive cell. That folds the bands, so the next band can be the same one, brought from another wavevector.", "The remaining notes are on the crystal's structure and ground state.", "Without a U, the gap in r²SCAN of a compound with moments on an open d shell can be several times too narrow."]}, "run_times": {"this_property": ["r²SCAN single point with band energies, 5 runs (14 atoms, 147 k-points, spin-polarised): from 34 s (bands at 30 k-points) to 3.5 min (bands at 247 k-points) on 16 vCPUs (Intel Xeon), summing to 10 min.", "r²SCAN single point with band energies (14 atoms, 147 k-points, bands at 1 k-point, spin-polarised): 39 s on 4 vCPUs (Intel Xeon).", "BoltzTraP2, band interpolation and Boltzmann transport (14 atoms, 16 bands, 394 irreducible k-points): 7 s on 4 vCPUs (AMD EPYC).", "Together these used 2.8 vCPU-hours."]}}